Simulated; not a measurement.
{"series": "Wet etching by H₃O⁺ (hydrolysis), with 3 further water molecules: In(OH)₂(H₂O) bound to an element of group V", "what_changes": "the group that leaves", "about": "These values are gathered from the members' own records, and the series may have further members that aren't given here. A pair of members is compared in the methods that have both. The methods disagree on it if two put it in opposite orders, each by more than any stated margin, and it's otherwise too close to tell if one is within that margin. Signs are counted likewise. A percentage is null where the mean size is within the margin. Agreement between methods doesn't show that they're right.", "quantities": [{"quantity": "the free-energy barrier at 25 °C, in kJ/mol, as the largest rise from the separate reactants, their complex or an intermediate", "methods_and_checks": ["Each cluster is a free molecule, whose name gives the bond that breaks after a dash, or as atoms 1 and 2 of its SMILES, and one step's rate isn't a film's etch rate. The functionals' values are def2-TZVPD single points by PySCF 2.15.1, in SMD water unless another continuum is named, on B3LYP-D4's structures, which a learned potential proposed, and with B3LYP-D4's vibrations. Any CCSD(T) is Psi4 1.11's DLPNO, with MP2's correction to the basis limit and ωB97M-V's solvation. The separate reactants are the cluster alone, and the etchant with its waters, each at 1 mol/L but for water, which is pure. Every method's barrier is along the path whose top is the lowest found by ωB97M-V, though it may start from a minimum beside that path, and every method's highest free energy is on that same path, which needn't be the lowest by the other methods. These calculations missed their check against measurements. ωB97M-V's barriers are 13 kJ/mol (17%) off on average for molecules in water, and order 49 of 53 clearly different pairs rightly, but its differences are about as far off as the measured ones are large. Against films' etch rates it's 27 kJ/mol (30%) off for Si, Ge and their compounds, and 44 (54%) too low for metals' oxides. It orders only 24 of 35 clear pairs of films rightly, and wrongly makes nitride faster than silica in dilute HF, and Ge slower than Si in H₂O₂.", "A metal starts with at most four neighbours here, fewer than it has in many solids, and so may react far more easily than its film. Its levels include its uptake of water, which is taken to be fast, so they aren't like for like with a nonmetal's. It can take up only the case's own few waters, which it shares with any second metal, so it may still have too few.", "Water's own path also runs in such a bath, so a barrier above water's doesn't mean that this etchant slows the step."], "members": [{"member": "In(OH)₂(H₂O)–NH₂", "note": "Hydrolysis. The cluster's form has NH₃(In) and OH(In) in place of the named form's NH₂(In) and OH₂(In), since none was found that is clearly lower by ωB97M-V.", "ωB97M-V": 55.3, "PBE0-D3(BJ)": 55.3, "r²SCAN-D4": 57.9, "LC-ωPBE-D3(BJ)": 58.3, "ωB97M-V in C-PCM": 64.0}, {"member": "In(OH)₂(H₂O)–PH₂", "note": "Hydrolysis.", "ωB97M-V": 90.9, "PBE0-D3(BJ)": 76.5, "r²SCAN-D4": 74.7, "LC-ωPBE-D3(BJ)": 69.1, "CCSD(T)": 90.6, "ωB97M-V in C-PCM": 89.5}, {"member": "In(OH)₂(H₂O)–AsH₂", "note": "Hydrolysis.", "ωB97M-V": 100.6, "PBE0-D3(BJ)": 88.7, "r²SCAN-D4": 87.1, "LC-ωPBE-D3(BJ)": 79.9, "CCSD(T)": 106.5, "ωB97M-V in C-PCM": 110.4}, {"member": "In(OH)₂(H₂O)–SbH₂", "note": "Hydrolysis.", "ωB97M-V": 133.4, "PBE0-D3(BJ)": 120.8, "r²SCAN-D4": 123.4, "LC-ωPBE-D3(BJ)": 114.3, "ωB97M-V in C-PCM": 153.0}], "agreement": {"margin": 4.0, "all methods": {"on_each_member's_sign": {"agree": 4, "disagree": 0}, "on_each_pair's_order": {"agree": 6, "disagree": 0}}, "PBE0-D3(BJ) against ωB97M-V": {"on_each_member's_sign": {"agree": 4, "disagree": 0}, "on_each_pair's_order": {"agree": 6, "disagree": 0}, "mean_difference": -9.73, "mean_absolute_difference_as_percent_of_the_mean_size": 10.2, "mean_absolute_difference_in_changes_between_members_as_percent_of_their_mean_size": 18.0}, "r²SCAN-D4 against ωB97M-V": {"on_each_member's_sign": {"agree": 4, "disagree": 0}, "on_each_pair's_order": {"agree": 6, "disagree": 0}, "mean_difference": -9.28, "mean_absolute_difference_as_percent_of_the_mean_size": 11.1, "mean_absolute_difference_in_changes_between_members_as_percent_of_their_mean_size": 24.5}, "LC-ωPBE-D3(BJ) against ωB97M-V": {"on_each_member's_sign": {"agree": 4, "disagree": 0}, "on_each_pair's_order": {"agree": 6, "disagree": 0}, "mean_difference": -14.7, "mean_absolute_difference_as_percent_of_the_mean_size": 17.0, "mean_absolute_difference_in_changes_between_members_as_percent_of_their_mean_size": 31.1}, "ωB97M-V in C-PCM against ωB97M-V": {"on_each_member's_sign": {"agree": 4, "disagree": 0}, "on_each_pair's_order": {"agree": 6, "disagree": 0}, "mean_difference": 9.18, "mean_absolute_difference_as_percent_of_the_mean_size": 10.4, "mean_absolute_difference_in_changes_between_members_as_percent_of_their_mean_size": 26.3}, "CCSD(T) against ωB97M-V": {"on_each_member's_sign": {"agree": 2, "disagree": 0}, "on_each_pair's_order": {"agree": 1, "disagree": 0}, "mean_difference": 2.8, "mean_absolute_difference_as_percent_of_the_mean_size": 3.2, "mean_absolute_difference_in_changes_between_members_as_percent_of_their_mean_size": 63.9}}}, {"quantity": "the path's highest free energy above the separate reactants at 25 °C, in kJ/mol", "methods_and_checks": ["Each cluster is a free molecule, whose name gives the bond that breaks after a dash, or as atoms 1 and 2 of its SMILES, and one step's rate isn't a film's etch rate. The functionals' values are def2-TZVPD single points by PySCF 2.15.1, in SMD water unless another continuum is named, on B3LYP-D4's structures, which a learned potential proposed, and with B3LYP-D4's vibrations. Any CCSD(T) is Psi4 1.11's DLPNO, with MP2's correction to the basis limit and ωB97M-V's solvation. The separate reactants are the cluster alone, and the etchant with its waters, each at 1 mol/L but for water, which is pure. Every method's barrier is along the path whose top is the lowest found by ωB97M-V, though it may start from a minimum beside that path, and every method's highest free energy is on that same path, which needn't be the lowest by the other methods. These calculations missed their check against measurements. ωB97M-V's barriers are 13 kJ/mol (17%) off on average for molecules in water, and order 49 of 53 clearly different pairs rightly, but its differences are about as far off as the measured ones are large. Against films' etch rates it's 27 kJ/mol (30%) off for Si, Ge and their compounds, and 44 (54%) too low for metals' oxides. It orders only 24 of 35 clear pairs of films rightly, and wrongly makes nitride faster than silica in dilute HF, and Ge slower than Si in H₂O₂.", "A metal starts with at most four neighbours here, fewer than it has in many solids, and so may react far more easily than its film. Its levels include its uptake of water, which is taken to be fast, so they aren't like for like with a nonmetal's. It can take up only the case's own few waters, which it shares with any second metal, so it may still have too few.", "Water's own path also runs in such a bath, so a barrier above water's doesn't mean that this etchant slows the step."], "members": [{"member": "In(OH)₂(H₂O)–NH₂", "ωB97M-V": 7.1, "PBE0-D3(BJ)": 15.6, "r²SCAN-D4": 3.4, "LC-ωPBE-D3(BJ)": 18.9, "ωB97M-V in C-PCM": -4.7}, {"member": "In(OH)₂(H₂O)–PH₂", "ωB97M-V": 52.2, "PBE0-D3(BJ)": 40.8, "r²SCAN-D4": 32.6, "LC-ωPBE-D3(BJ)": 39.6, "CCSD(T)": 58.4, "ωB97M-V in C-PCM": 38.5}, {"member": "In(OH)₂(H₂O)–AsH₂", "ωB97M-V": 60.1, "PBE0-D3(BJ)": 50.5, "r²SCAN-D4": 43.1, "LC-ωPBE-D3(BJ)": 48.3, "CCSD(T)": 72.3, "ωB97M-V in C-PCM": 58.0}, {"member": "In(OH)₂(H₂O)–SbH₂", "ωB97M-V": 90.1, "PBE0-D3(BJ)": 83.6, "r²SCAN-D4": 77.1, "LC-ωPBE-D3(BJ)": 77.5, "ωB97M-V in C-PCM": 90.5}], "agreement": {"margin": 4.0, "all methods": {"on_each_member's_sign": {"agree": 3, "disagree": 1}, "on_each_pair's_order": {"agree": 6, "disagree": 0}}, "PBE0-D3(BJ) against ωB97M-V": {"on_each_member's_sign": {"agree": 4, "disagree": 0}, "on_each_pair's_order": {"agree": 6, "disagree": 0}, "mean_difference": -4.75, "mean_absolute_difference_as_percent_of_the_mean_size": 17.2, "mean_absolute_difference_in_changes_between_members_as_percent_of_their_mean_size": 24.4}, "r²SCAN-D4 against ωB97M-V": {"on_each_member's_sign": {"agree": 3, "disagree": 0, "too_close_to_tell": 1}, "on_each_pair's_order": {"agree": 6, "disagree": 0}, "mean_difference": -13.3, "mean_absolute_difference_as_percent_of_the_mean_size": 25.4, "mean_absolute_difference_in_changes_between_members_as_percent_of_their_mean_size": 20.1}, "LC-ωPBE-D3(BJ) against ωB97M-V": {"on_each_member's_sign": {"agree": 4, "disagree": 0}, "on_each_pair's_order": {"agree": 6, "disagree": 0}, "mean_difference": -6.3, "mean_absolute_difference_as_percent_of_the_mean_size": 23.3, "mean_absolute_difference_in_changes_between_members_as_percent_of_their_mean_size": 28.8}, "ωB97M-V in C-PCM against ωB97M-V": {"on_each_member's_sign": {"agree": 3, "disagree": 1}, "on_each_pair's_order": {"agree": 6, "disagree": 0}, "mean_difference": -6.8, "mean_absolute_difference_as_percent_of_the_mean_size": 13.4, "mean_absolute_difference_in_changes_between_members_as_percent_of_their_mean_size": 20.2}, "CCSD(T) against ωB97M-V": {"on_each_member's_sign": {"agree": 2, "disagree": 0}, "on_each_pair's_order": {"agree": 1, "disagree": 0}, "mean_difference": 9.2, "mean_absolute_difference_as_percent_of_the_mean_size": 16.4, "mean_absolute_difference_in_changes_between_members_as_percent_of_their_mean_size": 75.9}}}]}